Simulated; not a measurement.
{"formula": "GaCr5S8", "space_group": "Cm", "property": "effective masses", "method": {"name": "r²SCAN without spin–orbit coupling or phonons, as the bare bands' conductivity masses, averaged over each edge's carriers at 300 K", "program": "The DFT code and BoltzTraP2 26.3.1"}, "notes": ["A carrier's mass is the harmonic mean over directions.", "The distance to the next band is the least at one k-point, among the states within 0.1 eV of the edge.", "The moments are held in their order, which a real crystal may have lost at 300 K. Another order, even of nearly the same energy, can halve or double a heavy mass.", "The remaining notes are on the crystal's structure and ground state.", "r²SCAN can choose the wrong magnetic order, or give one to a crystal that really has none."], "caution": "Some of these results are doubtful; see the notes after them.", "structure": {"cell": {"a": 17.954, "b": 3.462, "c": 8.618, "beta": 104.85}, "sites": [["Ga", "2a", 0, 0, 0], ["Cr", "2a", 0.115, 0, 0.4338], ["Cr", "2a", 0.1575, 0, 0.7844], ["Cr", "2a", 0.4505, 0, 0.4524], ["Cr", "2a", 0.7489, 0, 0.1205], ["Cr", "2a", 0.8, 0, 0.4783], ["S", "2a", 0.0287, 0, 0.6006], ["S", "2a", 0.2178, 0, 0.3006], ["S", "2a", 0.2798, 0, -0.0369], ["S", "2a", 0.3701, 0, 0.6326], ["S", "2a", 0.5406, 0, 0.2807], ["S", "2a", 0.6233, 0, 0.9429], ["S", "2a", 0.6938, 0, 0.6114], ["S", "2a", 0.8784, 0, 0.2949]], "relaxed_in": "r²SCAN", "starting_structure": "a guess, made by putting other elements into another crystal's structure, and relaxing or resizing it with learned potentials"}, "values": {"electron_mass_mₑ": 3.2, "electron_masses_by_direction_mₑ": {"along b": 1.3, "at 6° from a": 8.5, "at 6° from the normal to the ab plane": 23}, "electron_density_of_states_mass_mₑ": 6.3, "effective_density_of_conduction_states_at_300_K_per_cm3": 4e+20, "distance_to_the_next_conduction_band_of_its_spin_eV": 0.01, "hole_mass_mₑ": 3.2, "hole_masses_by_direction_mₑ": {"along b": 2.4, "at 10° from a": 3.2, "at 10° from the normal to the ab plane": 4.9}, "hole_density_of_states_mass_mₑ": 3.2, "effective_density_of_valence_states_at_300_K_per_cm3": 1.4e+20, "distance_to_the_next_valence_band_of_its_spin_eV": 0.1}, "ground_state": {"method": "r²SCAN", "program": "dft", "energy_above_hull_meV_per_atom": 63, "magnetic_order": "antiferromagnetic"}, "notes_on_the_results": {"notes": ["The gap of these bands, 1.21 eV, is well under HSE06's, 2.05, but HSE06 can overstate the gaps of such compounds, so either may be the nearer.", "The magnetic cell is twice as large as the crystal's primitive cell. That folds the bands, so the next band can be the same one, brought from another wavevector.", "The remaining notes are on the crystal's structure and ground state.", "The crystal's relaxation moved far from the starting structure.", "The crystal lies 63 meV per atom above another structure of this formula, one built by analogy with a form of CuGaCr₄S₈, in space group F-43m.", "Against the structure on which the magnetic orders were first compared, the lowest one's relaxation strains the crystal by up to 1.2% and shifts atoms by up to 0.10 Å.", "Without a U, the gap in r²SCAN of a compound with moments on an open d shell can be several times too narrow."], "on_the_method": {"known_error": "We have no test on magnets or on bands as narrow as its electrons' and holes', whose masses depend strongly on the functional, and whose real carriers often hop as small polarons."}}, "run_times": {"this_property": ["r²SCAN single point with band energies, 6 runs (28 atoms, 96 k-points, spin-polarised): from 47 s (bands at 2 k-points) to 5.2 min (bands at 320 k-points) on 16 vCPUs (AMD EPYC), summing to 19 min.", "BoltzTraP2, band interpolation and Boltzmann transport (28 atoms, 26 bands, 477 irreducible k-points): 6 s on 4 vCPUs (AMD EPYC).", "Together these used 5.0 vCPU-hours."]}}